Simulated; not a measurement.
{"what": "One Ar atom of 50 eV hits Si(111), with one Cl on each top Si atom, along the normal, as an ion from a plasma would", "aimed_at": "a point 0.1 Å from the highest Si atom", "series": "Other records change one of the energy, the projectile, the angle, the aim and the surface.", "method": "Born–Oppenheimer dynamics on r²SCAN forces from plane-wave PAW DFT in VASP, at a cutoff of 400 eV, with the PAW files Si_GW, H_GW, Cl_h and Ar_GW, one k-point off Γ, Gaussian smearing of 0.08 eV and no dipole correction. Our script moved the atoms by velocity Verlet, with a varying time step. The slab was relaxed in r²SCAN, to forces of 0.02 eV/Å, and starts at rest, with no thermal or zero-point motion. The Ar arrives as a neutral atom with 50 eV far from the surface, and stands for an ion that has been neutralised on its way in. The atoms at the slab's back are on weak springs, with friction and a mass of at least 16 daltons, so that they take up the shock as a deep solid would. Atoms over 4.3 Å to the side of the first contact have a weaker friction, which takes up what would have spread sideways, unless the projectile has touched them or they're off their sites. Spin-polarised states are tried as atoms come loose. They're also tried every 70 steps while a bond is broken. If a trial's state is lower, and the atom or group that gains the moment is loose, that gets the difference back as motion, having been pulled back by too high a state. Otherwise the difference is lost. Whatever comes clear of the slab is taken out of the cell, and its energy is corrected for the rest of its way by calculating it and the slab apart. The run ends 60 fs after the last atom had 1 eV or was on its way out, or at a limit of time or steps. It goes on for up to 510 fs after the hardest collision while a halogen, or a projectile heavier than He, is driven in and most of the energy is potential, since it may then rebound. If a bond has changed, an atom other than H is over 2 Å from its place, or the slab has gained or lost an atom, it's then relaxed with its back held, which is a sudden quench. Any fall to another spin state that VASP made by itself, between trials, counts in the total's error.", "surface": "The slab was cut from the bulk crystal, with 3 bilayers and an H-capped back. The lowest bilayer and its H are held. For this impact it was thickened by 3.1 Å of its crystal. The cell is Si₇₂Cl₉H₉, over 115 Å², and 13.7 Å thick. Here only 27 atoms count as its back, and the rest are free.", "known_errors": "This is one trajectory, and no yield or mean. The first collision changes smoothly with the aim and the energy, but what leaves and what damage stays can change wholly with a shift of a few tenths of an Å, as a real surface's vibrations would bring. The surface is undamaged, where one under a plasma is soon disordered. The electrons stay in their ground state, so an ion's neutralisation energy and any heating of the electrons are left out. The usual cells' sizes and frictions were tested with the learned potential NEP89 and a ZBL repulsion, on 780 impacts of Ar at 25 to 75 eV on 13 surfaces, against cells of about 800 to 1,500 atoms, which for the amorphous ones were wider but no deeper. The projectile's fate was the same in 97%, and the energy that it kept differed by a mean 0.4% of the impact's. Where either cell lost an atom off its top, both lost as many in about 70%. The counts of broken bonds differed by 28% of their mean. This sort of impact hasn't been checked against measurements.", "depths": "Depths count down from the host's top, which is the highest atom of its own elements in the slab at rest, outside any loose molecule, and are negative above that. Bonds are judged by distance.", "first_atoms_near_the_line_of_flight_in_r²SCAN": [{"atom": "Cl", "depth_Å": -2.06, "off_the_line_by_Å": 0.1, "bonded_to": "1 Si", "its_shortest_bond_Å": 2.06, "Bader_charge_e": -0.73}, {"atom": "Si", "depth_Å": 0.0, "off_the_line_by_Å": 0.1, "bonded_to": "3 Si and 1 Cl", "its_shortest_bond_Å": 2.06, "Bader_charge_e": 0.74}, {"atom": "Si", "depth_Å": 7.04, "off_the_line_by_Å": 0.1, "bonded_to": "4 Si", "its_shortest_bond_Å": 2.35}, {"atom": "Si", "depth_Å": 9.39, "off_the_line_by_Å": 0.1, "bonded_to": "4 Si", "its_shortest_bond_Å": 2.35}], "outcome_in_r²SCAN": "The Ar is reflected, and keeps 1.21 eV (2.4% of its energy). Nothing else leaves within 328 fs. Once relaxed, atoms of the slab that have moved by over 1 Å: 2 Si and 1 Cl (the deepest began 7.0 Å beneath the host's top). The furthest move is 7.47 Å. Bonds between its remaining atoms that are broken: 4 Si–Si and 1 Si–Cl. New ones: 5 Si–Si and 1 Si–Cl (2.11 to 2.74 Å).", "the_trajectory_in_r²SCAN": {"fs": 328, "steps": 172, "the_projectile's_greatest_depth_Å": -2.98, "its_closest_approaches_Å": {"Cl": 1.34, "Si": 3.12}, "falls_to_a_lower_electronic_state": ["0.04 eV at 64 fs"], "what_came_clear": [{"what": "Ar", "through": "the top", "clear_after_fs": 181, "kinetic_energy_far_away_eV": 1.21, "degrees_from_the_normal": 39, "turned_by_degrees": 141, "cost_of_the_rest_of_its_way_when_taken_out_eV": 0.01}], "greatest_kinetic_energy_of_one_of_the_slab's_atoms_eV": {"Si": {"in_the_trajectory": 37.87, "from_a_head-on_collision_of_two_free_atoms": 48.48}, "Cl": {"in_the_trajectory": 26.5, "from_a_head-on_collision_of_two_free_atoms": 49.82}}, "where_the_energy_is_at_the_end_eV": {"the_motion_of_all_that_left": 1.21, "the_motion_of_all_that_stayed": 3.88, "potential_energy": 12.92, "taken_up_by_friction": 31.56, "lost_in_changes_of_electronic_state": 0.04, "lost_by_the_total's_error": 0.38}, "some_steps": {"columns": ["fs", "the projectile's depth, Å", "its kinetic energy, eV", "its nearest atom, Å", "the slab's kinetic energy, eV", "the potential energy, eV"], "rows": [[0.8, -5.73, 50.01, "Cl 3.67", 0.0, -0.01], [5.0, -5.08, 49.94, "Cl 3.02", 0.0, 0.06], [9.2, -4.43, 48.94, "Cl 2.38", 0.01, 1.04], [13.5, -3.79, 41.99, "Cl 1.76", 0.32, 7.62], [18.8, -3.17, 12.19, "Cl 1.34", 11.16, 26.82], [20.1, -3.09, 6.13, "Cl 1.37", 18.2, 25.71], [47.3, -3.28, 1.24, "Cl 3.45", 40.11, 8.53], [72.2, -3.71, 1.22, "Cl 3.36", 22.62, 25.07], [98.8, -4.19, 1.21, "Cl 3.34", 9.31, 19.44], [123.9, -4.65, 1.22, "Cl 3.45", 4.43, 22.42], [150.9, -5.16, 1.23, "Cl 3.69", 6.85, 16.65], [177.9, -5.67, 1.23, "Cl 4.06", 7.21, 14.22], [219.9, null, null, null, 6.84, 12.51], [303.9, null, null, null, 5.49, 11.65]]}}, "the_hardest_collision": {"about": "The step with the greatest force on the projectile, before anything had left. Its potential energy counts from the slab at rest and the projectile far away, and is a single point in each method on r²SCAN's structures. ", "fs": 18.8, "depth_Å": -3.17, "nearest_atom": "Cl", "distance_Å": 1.34, "r²SCAN_force_eV_per_Å": 79.8, "the_projectile's_kinetic_energy_eV": 12.19, "potential_energy_eV": {"r²SCAN": 26.82, "r²SCAN+rVV10": 26.69, "PBEsol": 25.75, "RPBE": 26.84}, "the_methods'_spread": "1.09 eV, which is 2% of the impact's energy"}, "afterwards": {"about": "The slab was relaxed in r²SCAN to forces of 0.05 eV/Å, which can leave a few tenths of an eV of strain. The lasting energy is that of this slab, and of each atom or group that was taken out, relaxed and at rest, over the untouched slab's and the free projectile's. The other methods' are single points on r²SCAN's structures. One k-point couples the damage to its periodic images, so each method's value includes +0.25 eV, by which a shifted 2×2 mesh changes r²SCAN's on the same structures.", "lasting_energy_eV (negative is downhill)": {"r²SCAN": 7.26, "r²SCAN+rVV10": 7.19, "PBEsol": 6.0, "RPBE": 6.59}, "methods_on_its_sign": "they agree", "starting_places_with_no_like_atom_within_1_Å": "2 Si and 1 Cl", "the_furthest_moves_of_over_1_Å": ["Si from -0.09 -0.03 0.00 to 1.04 0.76 -7.34", "Cl from -0.09 -0.03 2.06 to 0.76 0.45 0.99", "Si from -0.09 -0.03 -7.04 to -0.21 -1.33 -7.34"]}, "starting_structure": {"about": "36 atoms at and beneath the first contact, relaxed in r²SCAN. All places are in Cartesian Å, with x and y from the aim, and z from the host's top. The line of flight crosses x = y = 0 at z = 0.00.", "cell": [[5.766, 9.986, 0.0], [-11.531, 0.0, 0.0], [0.0, 0.0, 27.7]], "r²SCAN_gap_on_these_k-points_eV": 1.64, "atoms": ["Cl -0.09 -0.03 2.06", "Cl 3.75 -0.03 2.06", "Cl 1.83 3.30 2.06", "Cl 1.83 -3.36 2.06", "Cl -2.01 3.30 2.06", "Cl -2.01 -3.36 2.06", "Cl -3.94 -0.03 2.06", "Si -0.09 -0.03 0.00", "Si 3.75 -0.03 0.00", "Si 1.83 3.29 0.00", "Si 1.83 -3.36 0.00", "Si -2.02 3.29 0.00", "Si -2.02 -3.36 0.00", "Si -3.94 -0.03 0.00", "Si 5.67 3.29 0.00", "Si 1.83 1.08 -0.77", "Si -0.09 -2.25 -0.77", "Si -2.02 1.08 -0.77", "Si 3.75 -2.25 -0.77", "Si -0.09 4.41 -0.77", "Si -3.94 -2.25 -0.77", "Si 5.67 1.08 -0.77", "Si 3.75 4.41 -0.77", "Si 1.83 -5.58 -0.77", "Si 1.83 1.08 -3.13", "Si -0.09 -2.25 -3.13", "Si -2.02 1.08 -3.13", "Si 3.75 -2.25 -3.13", "Si -0.09 4.40 -3.13", "Si -3.94 -2.25 -3.13", "Si 1.83 -1.14 -3.91", "Si -0.09 2.19 -3.91", "Si -2.02 -1.14 -3.91", "Si 3.75 2.19 -3.91", "Si -0.09 -4.47 -3.91", "Si -3.94 2.19 -3.91"]}, "run_times": ["r²SCAN relaxation in VASP (90 atoms): 237 s on 32 vCPUs (AMD EPYC).", "single points of a free atom or molecule in VASP, in several spin states (r²SCAN) (1 atoms): 32 s on 16 vCPUs (AMD EPYC).", "a leg of a r²SCAN trajectory in VASP, 2 runs (91 atoms): 574 to 7,250 s each on 32 vCPUs (AMD EPYC).", "r²SCAN relaxation in VASP, after an impact (90 atoms): 1,423 s on 32 vCPUs (AMD EPYC).", "single points in VASP (r²SCAN, r²SCAN+rVV10, PBEsol, RPBE), 3 runs (90 to 91 atoms): 127 to 182 s each on 32 vCPUs (AMD EPYC).", "single points of a free atom or molecule in VASP, in several spin states (r²SCAN, r²SCAN+rVV10, PBEsol, RPBE) (1 atoms): 54 s on 16 vCPUs (AMD EPYC).", "single point in VASP (r²SCAN), 2 runs (90 atoms): 133 to 160 s each on 32 vCPUs (AMD EPYC, Intel Xeon).", "r²SCAN single point in VASP, with Bader's charges by critic2 (90 atoms): 99 s on 32 vCPUs (AMD EPYC)."]}